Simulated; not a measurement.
{"material": "amorphous Mn₅₆Co₃₁Hf₁₃", "family": "amorphous alloys with manganese", "design": {"base": "Mn", "second": "Co", "second_percent": 31, "third": "Hf", "third_percent": 13, "fourth": null, "fourth_percent": 0}, "nominal_atomic_percent": {"Co": 31.0, "Hf": 13.0, "Mn": 56.0}, "method": "The learned potential PET-OMat-S 1.0 cooled 4 melts of about 100 atoms (starting temperature 1600 to 1700 K) at 12 to 13 K/ps, with its pressure corrected to DFT's, to 45% of their starting temperature, and then to 300 K in a few ps. r²SCAN then relaxed each glass's atoms and volume at 0 K. So fast a quench leaves more disorder than a real glass has, and the composition may really crystallise or unmix. VASP then calculated the cells in r²SCAN at one k-point, with collinear spin from a ferromagnetic start. A learned potential proposes how the ions follow a strain, and directions in which it slides are pinned. That can leave one cell's modulus a fifth too high. The moduli are Voigt's averages, an upper bound. Neighbours are counted within the mean of their solid-angle shells, and their means are over the atoms. The mean bond length averages each kind of bond's median. The formation energy is from the elements' crystals and molecules, with no correction. Manganese's is antiferromagnetic γ-Mn, which r²SCAN put 0.12 eV per atom below the one collinear state that was tried of its real form, α-Mn.", "check_against_measurements": {"summary": "No magnetisation of this sort of alloy was compared with measurement. The spins were held collinear, and each calculation started from a ferromagnet. No other arrangement was tried, so this may not be even the calculation's own lowest state. A real alloy of this sort may be non-collinear, a spin glass or not ferromagnetic at all, so its magnetisation may be far lower, and its density and stiffness may differ with that.", "properties": {}}, "caution": "Some of these results are doubtful; see the notes after them.", "density_g_per_cm3": {"mean": 8.371, "standard_error": 0.037, "cells": 2}, "mean_coordination": {"mean": 12.25, "standard_error": 0.048, "cells": 2}, "mean_bond_length_angstrom": {"mean": 2.722, "standard_error": 0.006, "cells": 2}, "formation_energy_ev_per_atom": {"mean": 0.027, "standard_error": 0.007, "cells": 2}, "neighbours": {"Co": {"Co": {"number": 3.0, "median_distance_angstrom": 2.588}, "Hf": {"number": 2.145, "median_distance_angstrom": 2.795}, "Mn": {"number": 6.435, "median_distance_angstrom": 2.583}}, "Hf": {"Co": {"number": 5.115, "median_distance_angstrom": 2.795}, "Hf": {"number": 1.308, "median_distance_angstrom": 3.308}, "Mn": {"number": 7.731, "median_distance_angstrom": 2.929}}, "Mn": {"Co": {"number": 3.562, "median_distance_angstrom": 2.583}, "Hf": {"number": 1.795, "median_distance_angstrom": 2.929}, "Mn": {"number": 6.821, "median_distance_angstrom": 2.739}}}, "notes_on_the_results": {"known_limit": "The mean bond length averages each kind of bond's median length, by their numbers. So it isn't a true mean, and can't show a tail of long bonds. This method's moduli of metallic glasses are probably too high for r²SCAN, because DFT's stresses are taken along the ions' moves that a learned potential proposes. ", "remarks": ["Cell 1 gave no relaxation. The relaxation stalled.", "Cell 2 gave no elastic constants. The learned potential, which proposes the ions' moves, kept sliding into other minima.", "The run was lost.", "Cell 3 gave no elastic constants. The learned potential, which proposes the ions' moves, kept sliding into other minima.", "The run was lost.", "Cell 4 gave no relaxation. The relaxation stalled."]}, "run_times": ["melt and quench on the learned potential PET-OMat-S 1.0 (with VASP's single points, to correct its pressure), 4 runs (99 to 101 atoms): 2,982 to 6,506 s each on 16 vCPUs (AMD EPYC).", "r²SCAN relaxation in VASP, 4 runs (99 to 101 atoms): 5,347 to 32,387 s each on 16 vCPUs (AMD EPYC, Intel Xeon).", "a step, with no result, 2 runs: 468 to 787 s each on 60 vCPUs (AMD EPYC, Intel Xeon).", "a step, with no result as it stopped with an error, 4 runs: 543 to 608 s each on 16 vCPUs (AMD EPYC)."]}